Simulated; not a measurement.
{"material": "Fm-3m ErAs(100) on F-43m GaP(100)", "family": "metals on semiconductors and insulators", "design": {"substrate": "GaP", "film": "ErAs", "fit": 1}, "method": "One abrupt interface between two stoichiometric slabs in vacuum, at 0 K, with the film strained to the substrate. Indices are on the axes of each space group's standard setting. Each crystal was relaxed beforehand in r²SCAN+rVV10 in VASP. The learned potential PET-MAD ranked its faces and endings, and with D3 chose the arrangement, and but for magnetic metals and some other magnets set the film's thinning and inner displacements and each slab's far face, which DFT holds as they are. r²SCAN+rVV10 in our DFT code (PAW, 480 eV, dipole correction) relaxed up to 6 Å on each side of the interface, and the same atoms of each slab alone, for up to three pairs of endings. The values are those of the pair with the highest work of separation less the cost of its two cuts, which is the potential's less what the bare slabs gain in DFT. Band edges are those of the unstrained bulk crystals in HSE06, plus any spin–orbit shift from r²SCAN in VASP, lined up by the atoms' potentials in each slab's middle, and followed to the interface along any field there.", "check_against_measurements": {"summary": "The barriers were compared with published measurements on 249 pairs, whatever face was measured and with a pair's two barriers related by its measured gap, and were 0.45 eV off for electrons and 0.53 for holes (root mean square), with the largest misses on wide gaps. Their differences between two substrates under one metal beat predicting none, though for electrons only narrowly without the gaps of over 5 eV, but those between two metals on one substrate didn't: they were 0.44 eV off against 0.38, though 70% of those measured at 0.2 eV or more had the right sign. The works were compared with those of 62 pairs, mostly from liquid drops on ceramics or glass and then raised by 28% (the median by which the solid metals' calculated surface energies exceed their liquids' measured surface tensions), and were 0.76 J/m² too high on average, most of all on nitrides, SiC and diamond, and their differences were worse than predicting none (1.04 against 0.54 J/m²). The dipole is unchecked. Where two metals' barriers were calculated to differ by 0.65 eV or more, the measured difference was typically a third of that, so a ranking of metals is the calculation's, and may not hold in real contacts. The 25 electron barriers that were calculated at 0.6 eV or less, with 1.5 eV or more for holes, were 0.5 eV too low on average. About a fifth of the library was added after this comparison: most of its magnets, ordered alloys and semimetals, every crystal of over 24 atoms, and those with Pr, Nd or a noble gas. Eleven electron barriers with those metals, seven of them Cr's, were then 0.77 eV off, or 0.43 without Cr on BN, which was 2.2 eV too low. Three more were stopped unfinished.", "properties": {"electron barrier": {"bar": "missed, with an error in a change of substrate of 0.63 eV, against a bar of 0.40 and 1.31 for predicting no change", "least_change_taken_as_resolved": "0.65 eV"}, "hole barrier": {"bar": "missed, with an error in a change of substrate of 0.80 eV, against a bar of 0.40 and 1.71 for predicting no change", "least_change_taken_as_resolved": "0.8 eV"}}, "failed": {"a barrier's change between two metals on one substrate": "an error of 0.44 eV, against a bar of 0.40 and 0.38 for predicting no change", "work of separation": "an error in a change of 1.04 J/m², against a bar of 0.45 and 0.54 for predicting no change"}}, "known_limit": "Against measurements of liquid metals on crystals with a gap, this method's works of separation did worse than predicting no change. They are those of ideal, clean faces, and can be many times the measured ones, above all on diamond, SiC and nitrides. Where our DFT code holds a lanthanide's 4f shell in the core, it uses pslibrary's PAW files with an added f projector. That projector was set by agreement with VASP, so a repeat in VASP isn't wholly independent. Our DFT code often warns that a k-mesh, which is shifted off Γ, lacks the crystal's symmetry. For 107 bulk crystals with that warning, the HSE06 gaps were within 0.1 eV of VASP's. Its effect on the slabs is untested.", "warnings": ["The 4f electrons of Er are held in the core, as for a trivalent atom, by pslibrary's PAW files with an added f projector that was set by agreement with VASP.", "Nothing tests how far the two crystals would react in time, or whether this interface could be grown. Other faces, endings or oxygen contents can give very different values."], "caution": "Some of these results are doubtful; see the notes after them.", "substrate": {"formula": "GaP", "space_group": "F-43m", "lattice_lengths_A": [5.434, 5.434, 5.434], "face": "(100)", "cells_in_the_ending": 2, "outer_planes_before_relaxing": "Ga, P₂ at 1.4 Å, Ga₂ at 2.7 Å", "on_the_relaxed_bare_face": "each element's outermost atom lies at a depth of 0.0 Å for Ga and 0.2 Å for P", "hse06_gap_eV": 2.21, "r2scan_rvv10_gap_without_spin_orbit_coupling_eV": 1.79, "spin_orbit_coupling_included": true, "bare_ionisation_energy_eV": 5.3, "bare_electron_affinity_eV": 3.08}, "film": {"formula": "ErAs", "space_group": "Fm-3m", "lattice_lengths_A": [5.739, 5.739, 5.739], "face": "(100)", "cells_in_the_ending": 1, "outer_planes_before_relaxing": "ErAs, ErAs at 2.9 Å", "on_the_relaxed_bare_face": "each element's outermost atom lies at a depth of 0.0 Å for As and 0.2 Å for Er", "note": "The lattice lengths are the unstrained crystal's, and the bare levels the strained film's.", "bare_work_function_eV": 4.1}, "fit": "9 cells of ErAs(100) on 10 of GaP(100), with [01-1] along [02-1], in 147.7 Å² and 230 atoms; the film is strained by −0.2% and −0.2% in the plane and +0.3% along its normal", "values": {"electron_barrier_eV": 1.56, "hole_barrier_eV": 0.66, "work_of_separation_J_per_m2": 0.76, "shortest_distance_across_A": 2.46, "interface_dipole_eV": -0.54}, "standard_errors": {}, "definitions": {"electron_barrier_eV": "The substrate's conduction edge less the Fermi level.", "hole_barrier_eV": "The Fermi level less the substrate's valence edge.", "work_of_separation_J_per_m2": "The energy to part the interface into two relaxed slabs, with the film still strained.", "shortest_distance_across_A": "The shortest distance between an atom of the substrate and one of the film.", "interface_dipole_eV": "How far joining raises the film's levels against the substrate's, from where a common vacuum level puts them."}, "search": ["the learned potential PET-MAD, with D3's dispersion, relaxed 32 placings of 2 pairs of endings, and has a work of separation of 0.80 J/m² for this one", "GaP(100) is made neutral by a partly filled outer plane, and ends, before relaxing and in 2 cells of its face, in Ga, P₂ at 1.4 Å, Ga₂ at 2.7 Å", "ErAs ends, before relaxing and in one cell of its face, in ErAs, ErAs at 2.9 Å", "the potential has no spin, and was given Y in place of Er"], "other_endings": ["in the same DFT with GaP ending in P, Ga₂ at 1.4 Å, P₂ at 2.7 Å, which ranks 0.21 J/m² behind: electron barrier 1.39 eV, hole barrier 0.83 eV, dipole −1.43 eV and work of separation 0.90 J/m², with a bare ionisation energy of 6.36 eV for GaP and As–P nearest across (its joined cell's furthest atom, of P, moved 1.06 Å; less sure, for a field in a slab, states deep in a bare slab's gap and a rearranged bare slab)"], "bonding": "shortest distance across 2.46 Å (As–Ga, the film's atom first); contacts within 1.17 times their covalent radii and 0.7 Å of both atoms' shortest: As–Ga 2.7 per nm² at 2.46–2.48 Å, Er–P 6.1 per nm² at 2.95–3.45 Å, Er–Ga 2.7 per nm² at 3.13–3.21 Å", "structure": {"cell_A": [[-3.843, 11.528, 0.0], [-11.528, -3.843, 0.0], [0.0, 0.0, 44.8]], "symbols": "Ga P P Ga Ga P P Ga Ga P P Ga Ga P P Ga Ga P P Ga Ga P P Ga Ga P P Ga Ga P P Ga Ga P P Ga Ga P P Ga Ga P P Ga Ga P P Ga Ga P P Ga Ga P P Ga Ga P P Ga Ga P P Ga Ga P P Ga Ga P P Ga Ga P P Ga Ga P P Ga Ga P P Ga Ga P P Ga Ga P P Ga Ga P P Ga Ga P P Ga Ga P P Ga Ga P P Ga Ga P P Ga Ga P P Ga Ga P P Ga Ga P P Ga Ga P P Ga Ga P P Ga Ga P P Ga Ga P P Ga Er As Er As Er As Er As Er As Er As Er As Er As Er As Er As Er As Er As Er As Er As Er As Er As Er As Er As Er As Er As Er As Er As Er As Er As Er As Er As Er As Er As Er As Er As Er As Er As Er As Er As Er As Er As Er As Er As Er As Er As Er As Er As Er As Er As Er As", "substrate_atoms": 140, "positions_from_the_learned_potential_A": [[-9.61, 5.77, 6.76], [-9.6, 3.59, 6.89], [-5.76, 4.1, 6.89], [-11.52, 3.84, 8.33], [-7.68, 3.84, 8.33], [-7.69, 5.76, 9.72], [-7.68, 1.92, 9.72], [-5.76, 1.92, 11.07], [-9.61, 1.92, 11.07], [-9.61, 3.84, 12.43], [-5.76, 3.84, 12.43], [-7.69, -0.0, 13.79], [-7.69, 3.84, 13.79], [-7.69, 5.76, 15.14], [-7.69, 1.92, 15.14], [-9.61, 5.76, 16.5], [-9.61, 1.92, 16.5], [-9.61, 3.84, 17.86], [-5.76, 3.84, 17.86], [-7.67, -0.03, 19.21], [-7.68, 3.88, 19.2], [-7.74, 5.74, 20.63], [-7.61, 1.94, 20.49], [-5.82, 1.94, 21.98], [-5.76, 5.77, 21.92], [-9.67, 3.67, 23.42], [-5.44, 3.86, 23.34], [-7.55, 4.14, 24.1], [-9.61, -1.92, 6.76], [-13.44, 7.43, 6.89], [-9.6, 7.94, 6.89], [-15.37, 7.68, 8.33], [-11.53, 7.68, 8.33], [-7.69, -1.92, 9.72], [-11.52, 5.76, 9.72], [-9.6, 5.76, 11.07], [-13.45, 5.76, 11.07], [-13.45, 7.69, 12.43], [-9.61, 7.69, 12.43], [-11.53, 3.84, 13.79], [-11.53, 7.69, 13.79], [-7.69, -1.92, 15.14], [-11.53, 5.76, 15.14], [-9.61, -1.92, 16.5], [-13.45, 5.76, 16.5], [-13.45, 7.69, 17.86], [-9.61, 7.69, 17.86], [-11.52, 3.84, 19.22], [-11.52, 7.62, 19.19], [-7.66, -2.0, 20.5], [-11.59, 5.73, 20.59], [-9.72, 5.66, 22.02], [-9.72, 9.46, 22.02], [-14.01, 7.75, 23.12], [-9.76, 7.5, 23.5], [-11.99, 7.61, 24.05], [-13.45, 1.92, 6.76], [-1.92, 3.59, 6.89], [-9.6, 0.25, 6.89], [-3.84, 3.84, 8.33], [-11.53, -0.0, 8.33], [-11.53, 1.92, 9.72], [-11.52, -1.92, 9.72], [-9.6, -1.92, 11.07], [-1.92, 1.92, 11.07], [-1.92, 3.84, 12.43], [-9.61, -0.0, 12.43], [-0.0, 0.0, 13.79], [-11.53, -0.0, 13.79], [-11.53, 1.92, 15.14], [-11.53, -1.92, 15.14], [-1.92, 5.76, 16.5], [-1.92, 1.92, 16.5], [-1.92, 3.84, 17.86], [-9.61, 0.0, 17.86], [-0.02, 0.04, 19.21], [-11.53, 0.07, 19.2], [-11.45, 1.95, 20.59], [-11.56, -1.84, 20.5], [-9.61, -1.93, 21.77], [-9.44, 1.89, 21.9], [-1.8, 4.04, 23.48], [-9.07, -0.11, 23.15], [-11.1, 0.08, 24.05], [-5.76, 9.61, 6.76], [-5.76, 7.43, 6.89], [-13.45, 4.1, 6.89], [-7.68, 7.68, 8.33], [-3.84, 7.68, 8.33], [-3.84, 9.61, 9.72], [-3.84, 5.76, 9.72], [-13.44, 1.92, 11.07], [-5.76, 5.76, 11.07], [-5.76, 7.69, 12.43], [-13.45, 3.84, 12.43], [-3.84, 3.84, 13.79], [-3.84, 7.69, 13.79], [-3.84, 9.61, 15.14], [-3.84, 5.76, 15.14], [-5.76, 9.61, 16.5], [-5.76, 5.76, 16.5], [-5.76, 7.69, 17.86], [-13.45, 3.84, 17.86], [-3.84, 3.86, 19.25], [-3.85, 7.66, 19.19], [-3.92, 9.59, 20.48], [-3.79, 5.79, 20.62], [-13.33, 2.03, 22.0], [-13.59, 5.78, 21.87], [-6.08, 7.69, 23.33], [-13.37, 4.01, 23.4], [-3.96, 7.42, 24.09], [-5.76, 1.92, 6.76], [-5.76, -0.25, 6.89], [-1.92, 0.25, 6.89], [-7.68, -0.0, 8.33], [-3.84, -0.0, 8.33], [-3.84, 1.92, 9.72], [-7.68, 9.6, 9.72], [-5.76, 9.61, 11.07], [-5.76, -1.92, 11.07], [-5.76, -0.0, 12.43], [-1.92, 0.0, 12.43], [-7.69, 7.69, 13.79], [-3.84, 0.0, 13.79], [-3.84, 1.92, 15.14], [-7.69, 9.61, 15.14], [-5.76, 1.92, 16.5], [-9.61, 9.61, 16.5], [-5.76, -0.0, 17.86], [-1.92, 0.0, 17.86], [-7.69, 7.67, 19.26], [-3.84, 0.0, 19.25], [-3.81, 1.93, 20.67], [-7.72, 9.61, 20.67], [-5.7, 9.6, 21.98], [-1.82, 2.08, 22.02], [-6.03, -0.09, 23.38], [-1.67, 0.11, 23.39], [-3.85, -0.01, 23.04], [-10.26, 6.47, 37.89], [-8.98, 9.03, 38.04], [-8.98, 9.03, 35.09], [-10.26, 6.47, 35.06], [-10.26, 6.46, 32.17], [-8.98, 9.03, 32.17], [-8.99, 9.06, 29.26], [-10.22, 6.47, 29.26], [-10.16, 6.5, 26.37], [-8.98, 9.11, 26.42], [-7.7, -1.22, 37.89], [-6.41, 1.34, 38.04], [-6.41, 1.34, 35.09], [-7.7, -1.22, 35.06], [-7.69, -1.22, 32.17], [-6.41, 1.34, 32.17], [-6.43, 1.35, 29.25], [-7.72, -1.19, 29.18], [-7.61, -1.03, 26.06], [-6.47, 1.46, 26.41], [-8.98, 2.63, 37.89], [-7.69, 5.19, 38.04], [-7.7, 5.18, 35.09], [-8.98, 2.62, 35.06], [-8.98, 2.62, 32.17], [-7.69, 5.18, 32.17], [-7.68, 5.16, 29.26], [-9.0, 2.61, 29.26], [-9.11, 2.62, 26.38], [-7.66, 5.17, 26.33], [-6.42, 7.75, 37.89], [-5.13, 10.31, 38.04], [-5.13, 10.31, 35.09], [-6.42, 7.75, 35.06], [-6.41, 7.75, 32.17], [-5.13, 10.31, 32.17], [-5.13, 10.29, 29.27], [-6.43, 7.73, 29.24], [-6.47, 7.8, 26.27], [-5.08, 10.19, 26.43], [-3.85, 0.06, 37.89], [-2.57, 2.62, 38.04], [-2.57, 2.62, 35.09], [-3.85, 0.06, 35.06], [-3.85, 0.06, 32.17], [-2.57, 2.62, 32.17], [-2.56, 2.6, 29.27], [-3.86, 0.06, 29.26], [-3.85, 0.06, 26.35], [-2.57, 2.54, 26.44], [-5.13, 3.91, 37.89], [-3.85, 6.47, 38.04], [-3.85, 6.47, 35.09], [-5.13, 3.9, 35.06], [-5.13, 3.9, 32.17], [-3.85, 6.46, 32.17], [-3.87, 6.49, 29.27], [-5.12, 3.92, 29.24], [-5.07, 3.84, 26.28], [-3.88, 6.48, 26.35], [-14.1, 5.19, 37.89], [-12.82, 7.75, 38.04], [-12.82, 7.75, 35.09], [-14.1, 5.18, 35.06], [-14.1, 5.18, 32.17], [-12.82, 7.75, 32.17], [-12.78, 7.77, 29.27], [-14.08, 5.2, 29.26], [-13.98, 5.2, 26.37], [-12.69, 7.83, 26.39], [-11.54, -2.5, 37.89], [-10.26, 0.06, 38.04], [-10.26, 0.06, 35.09], [-11.54, -2.5, 35.06], [-11.54, -2.5, 32.17], [-10.26, 0.06, 32.17], [-10.29, 0.04, 29.27], [-11.52, -2.53, 29.19], [-11.62, -2.68, 26.2], [-10.38, -0.01, 26.39], [-12.82, 1.34, 37.89], [-11.54, 3.91, 38.04], [-11.54, 3.9, 35.09], [-12.82, 1.34, 35.06], [-12.82, 1.34, 32.17], [-11.54, 3.9, 32.17], [-11.54, 3.91, 29.3], [-12.85, 1.34, 29.26], [-12.9, 1.31, 26.36], [-11.54, 3.92, 26.51]], "relaxed_positions_A": [[-9.61, 5.77, 6.76], [-9.6, 3.59, 6.89], [-5.76, 4.1, 6.89], [-11.52, 3.84, 8.33], [-7.68, 3.84, 8.33], [-7.69, 5.76, 9.72], [-7.68, 1.92, 9.72], [-5.76, 1.92, 11.07], [-9.61, 1.92, 11.07], [-9.61, 3.84, 12.43], [-5.76, 3.84, 12.43], [-7.69, 0.0, 13.79], [-7.69, 3.84, 13.79], [-7.69, 5.76, 15.14], [-7.69, 1.92, 15.14], [-9.61, 5.76, 16.5], [-9.61, 1.92, 16.5], [-9.61, 3.84, 17.86], [-5.76, 3.84, 17.86], [-7.67, -0.03, 19.21], [-7.68, 3.87, 19.21], [-7.74, 5.73, 20.64], [-7.61, 1.92, 20.51], [-5.8, 1.93, 22.0], [-5.76, 5.77, 21.96], [-9.67, 3.63, 23.43], [-5.44, 3.85, 23.37], [-7.56, 4.09, 24.12], [-9.61, -1.92, 6.76], [-13.44, 7.43, 6.89], [-9.6, 7.94, 6.89], [-15.37, 7.68, 8.33], [-11.53, 7.68, 8.33], [-7.69, -1.92, 9.72], [-11.52, 5.76, 9.72], [-9.6, 5.76, 11.07], [-13.45, 5.76, 11.07], [-13.45, 7.69, 12.43], [-9.61, 7.69, 12.43], [-11.53, 3.84, 13.79], [-11.53, 7.69, 13.79], [-7.69, -1.92, 15.14], [-11.53, 5.76, 15.14], [-9.61, -1.92, 16.5], [-13.45, 5.76, 16.5], [-13.45, 7.69, 17.86], [-9.61, 7.69, 17.86], [-11.53, 3.84, 19.22], [-11.51, 7.62, 19.2], [-7.64, -2.0, 20.51], [-11.58, 5.73, 20.6], [-9.71, 5.64, 22.03], [-9.69, 9.45, 22.03], [-13.98, 7.77, 23.13], [-9.73, 7.48, 23.52], [-11.96, 7.61, 24.03], [-13.45, 1.92, 6.76], [-1.92, 3.59, 6.89], [-9.6, 0.25, 6.89], [-3.84, 3.84, 8.33], [-11.53, -0.0, 8.33], [-11.53, 1.92, 9.72], [-11.52, -1.92, 9.72], [-9.6, -1.92, 11.07], [-1.92, 1.92, 11.07], [-1.92, 3.84, 12.43], [-9.61, 0.0, 12.43], [0.0, 0.0, 13.79], [-11.53, 0.0, 13.79], [-11.53, 1.92, 15.14], [-11.53, -1.92, 15.14], [-1.92, 5.76, 16.5], [-1.92, 1.92, 16.5], [-1.92, 3.84, 17.86], [-9.61, 0.0, 17.86], [-0.02, 0.03, 19.21], [-11.54, 0.07, 19.2], [-11.46, 1.95, 20.6], [-11.57, -1.84, 20.52], [-9.61, -1.93, 21.76], [-9.46, 1.87, 21.9], [-1.82, 4.06, 23.51], [-9.09, -0.14, 23.16], [-11.12, 0.09, 24.03], [-5.76, 9.61, 6.76], [-5.76, 7.43, 6.89], [-13.45, 4.1, 6.89], [-7.68, 7.68, 8.33], [-3.84, 7.68, 8.33], [-3.84, 9.61, 9.72], [-3.84, 5.76, 9.72], [-13.44, 1.92, 11.07], [-5.76, 5.76, 11.07], [-5.76, 7.69, 12.43], [-13.45, 3.84, 12.43], [-3.84, 3.84, 13.79], [-3.84, 7.69, 13.79], [-3.84, 9.61, 15.14], [-3.84, 5.76, 15.14], [-5.76, 9.61, 16.5], [-5.76, 5.76, 16.5], [-5.76, 7.69, 17.86], [-13.45, 3.84, 17.86], [-3.85, 3.87, 19.25], [-3.85, 7.66, 19.2], [-3.92, 9.6, 20.5], [-3.8, 5.8, 20.63], [-13.35, 2.04, 22.01], [-13.58, 5.8, 21.87], [-6.08, 7.7, 23.37], [-13.37, 4.04, 23.4], [-3.95, 7.46, 24.09], [-5.76, 1.92, 6.76], [-5.76, -0.25, 6.89], [-1.92, 0.25, 6.89], [-7.68, -0.0, 8.33], [-3.84, -0.0, 8.33], [-3.84, 1.92, 9.72], [-7.68, 9.6, 9.72], [-5.76, 9.61, 11.07], [-5.76, -1.92, 11.07], [-5.76, 0.0, 12.43], [-1.92, 0.0, 12.43], [-7.69, 7.69, 13.79], [-3.84, 0.0, 13.79], [-3.84, 1.92, 15.14], [-7.69, 9.61, 15.14], [-5.76, 1.92, 16.5], [-9.61, 9.61, 16.5], [-5.76, 0.0, 17.86], [-1.92, 0.0, 17.86], [-7.69, 7.66, 19.26], [-3.84, 0.0, 19.27], [-3.82, 1.95, 20.66], [-7.72, 9.59, 20.66], [-5.73, 9.61, 21.99], [-1.85, 2.08, 22.03], [-6.03, -0.1, 23.41], [-1.66, 0.11, 23.4], [-3.85, -0.0, 23.27], [-10.26, 6.47, 37.82], [-8.98, 9.03, 37.97], [-8.98, 9.03, 35.01], [-10.26, 6.47, 34.98], [-10.26, 6.47, 32.09], [-8.98, 9.03, 32.09], [-8.99, 9.04, 29.22], [-10.22, 6.47, 29.23], [-10.18, 6.53, 26.38], [-8.95, 9.12, 26.39], [-7.7, -1.22, 37.82], [-6.42, 1.35, 37.97], [-6.42, 1.34, 35.01], [-7.7, -1.22, 34.98], [-7.7, -1.22, 32.09], [-6.41, 1.34, 32.09], [-6.43, 1.36, 29.22], [-7.72, -1.19, 29.15], [-7.61, -1.04, 26.14], [-6.48, 1.46, 26.37], [-8.98, 2.63, 37.82], [-7.7, 5.19, 37.97], [-7.7, 5.19, 35.01], [-8.98, 2.63, 34.98], [-8.98, 2.62, 32.09], [-7.7, 5.19, 32.09], [-7.68, 5.18, 29.25], [-9.0, 2.61, 29.24], [-9.11, 2.65, 26.42], [-7.68, 5.19, 26.33], [-6.42, 7.75, 37.82], [-5.13, 10.31, 37.97], [-5.13, 10.31, 35.01], [-6.42, 7.75, 34.98], [-6.41, 7.75, 32.09], [-5.13, 10.31, 32.09], [-5.12, 10.29, 29.23], [-6.43, 7.73, 29.21], [-6.44, 7.8, 26.3], [-5.07, 10.2, 26.39], [-3.86, 0.07, 37.82], [-2.57, 2.63, 37.97], [-2.57, 2.63, 35.01], [-3.85, 0.06, 34.98], [-3.85, 0.06, 32.09], [-2.57, 2.62, 32.09], [-2.57, 2.62, 29.23], [-3.86, 0.06, 29.26], [-3.85, 0.06, 26.48], [-2.59, 2.53, 26.4], [-5.14, 3.91, 37.82], [-3.85, 6.47, 37.97], [-3.85, 6.47, 35.01], [-5.14, 3.91, 34.98], [-5.13, 3.91, 32.09], [-3.85, 6.47, 32.09], [-3.87, 6.48, 29.25], [-5.12, 3.92, 29.21], [-5.1, 3.85, 26.31], [-3.87, 6.46, 26.35], [-14.1, 5.19, 37.82], [-12.82, 7.75, 37.97], [-12.82, 7.75, 35.01], [-14.1, 5.19, 34.98], [-14.1, 5.19, 32.09], [-12.82, 7.75, 32.09], [-12.78, 7.77, 29.26], [-14.08, 5.2, 29.24], [-13.98, 5.17, 26.43], [-12.71, 7.81, 26.38], [-11.54, -2.5, 37.82], [-10.26, 0.07, 37.97], [-10.26, 0.06, 35.01], [-11.54, -2.5, 34.98], [-11.54, -2.5, 32.09], [-10.26, 0.06, 32.09], [-10.29, 0.04, 29.26], [-11.51, -2.53, 29.16], [-11.62, -2.66, 26.26], [-10.36, 0.02, 26.38], [-12.82, 1.35, 37.82], [-11.54, 3.91, 37.97], [-11.54, 3.91, 35.01], [-12.82, 1.34, 34.98], [-12.82, 1.34, 32.09], [-11.54, 3.91, 32.09], [-11.54, 3.91, 29.26], [-12.85, 1.34, 29.23], [-12.89, 1.29, 26.37], [-11.54, 3.92, 26.46]], "largest_force_eV_per_A": 0.022}, "notes_on_the_results": {"warnings": ["GaP's bare levels, and so the dipole, are those of its partly filled plane, and may be far from a real surface's. So may the line-up, where the crystals hardly bond.", "ErAs has few states at its Fermi level, which its faces, strain or doping can therefore move, and it's calculated without spin–orbit coupling.", "The joined cell has rearranged, moving an atom of Ga in GaP by 1.4 Å, and another search could end elsewhere."]}, "run_times": ["structure search with the learned potential PET-MAD and D3 (230 atoms): 406 s on 16 vCPUs (AMD EPYC).", "r²SCAN+rVV10 potentials and edges of a bulk crystal in our DFT code (2 atoms): 3 s on 16 vCPUs (AMD EPYC).", "HSE06 band edges of a bulk crystal in our DFT code (2 atoms): 8 s on 16 vCPUs (Intel Xeon).", "r²SCAN+rVV10 relaxation of a slab in our DFT code, 5 runs (90 to 230 atoms): 196 to 1,862 s each on 16 vCPUs (Intel Xeon).", "r²SCAN+rVV10 single point of a slab in our DFT code, 4 runs (140 to 230 atoms): 132 to 682 s each on 60 vCPUs (AMD EPYC, Intel Xeon).", "r²SCAN+rVV10 single point of a slab in our DFT code (90 atoms): 563 s on 16 vCPUs (Intel Xeon)."]}